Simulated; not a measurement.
{"material": "Fm-3m Ca(111) on P-3m1 Tm₂O₂S(0001)", "family": "metals on semiconductors and insulators", "design": {"substrate": "Tm2O2S", "film": "Ca", "fit": 1}, "method": "One abrupt interface between two stoichiometric slabs in vacuum, at 0 K, with the film strained to the substrate. Indices are on the axes of each space group's standard setting. Each crystal was relaxed beforehand in r²SCAN+rVV10 in VASP. The learned potential PET-MAD ranked its faces and endings, and with D3 chose the arrangement, and but for magnetic metals and some other magnets set the film's thinning and inner displacements and each slab's far face, which DFT holds as they are. r²SCAN+rVV10 in our DFT code (PAW, 480 eV, dipole correction) relaxed up to 6 Å on each side of the interface, and the same atoms of each slab alone, for up to three pairs of endings. The values are those of the pair with the highest work of separation less the cost of its two cuts, which is the potential's less what the bare slabs gain in DFT. Band edges are those of the unstrained bulk crystals in HSE06, plus any spin–orbit shift from r²SCAN in VASP, lined up by the atoms' potentials in each slab's middle, and followed to the interface along any field there.", "check_against_measurements": {"summary": "The barriers were compared with published measurements on 249 pairs, whatever face was measured and with a pair's two barriers related by its measured gap, and were 0.45 eV off for electrons and 0.53 for holes (root mean square), with the largest misses on wide gaps. Their differences between two substrates under one metal beat predicting none, though for electrons only narrowly without the gaps of over 5 eV, but those between two metals on one substrate didn't: they were 0.44 eV off against 0.38, though 70% of those measured at 0.2 eV or more had the right sign. The works were compared with those of 62 pairs, mostly from liquid drops on ceramics or glass and then raised by 28% (the median by which the solid metals' calculated surface energies exceed their liquids' measured surface tensions), and were 0.76 J/m² too high on average, most of all on nitrides, SiC and diamond, and their differences were worse than predicting none (1.04 against 0.54 J/m²). The dipole is unchecked. Where two metals' barriers were calculated to differ by 0.65 eV or more, the measured difference was typically a third of that, so a ranking of metals is the calculation's, and may not hold in real contacts. The 25 electron barriers that were calculated at 0.6 eV or less, with 1.5 eV or more for holes, were 0.5 eV too low on average. About a fifth of the library was added after this comparison: most of its magnets, ordered alloys and semimetals, every crystal of over 24 atoms, and those with Pr, Nd or a noble gas. Eleven electron barriers with those metals, seven of them Cr's, were then 0.77 eV off, or 0.43 without Cr on BN, which was 2.2 eV too low. Three more were stopped unfinished.", "properties": {"electron barrier": {"bar": "missed, with an error in a change of substrate of 0.63 eV, against a bar of 0.40 and 1.31 for predicting no change", "least_change_taken_as_resolved": "0.65 eV"}, "hole barrier": {"bar": "missed, with an error in a change of substrate of 0.80 eV, against a bar of 0.40 and 1.71 for predicting no change", "least_change_taken_as_resolved": "0.8 eV"}}, "failed": {"a barrier's change between two metals on one substrate": "an error of 0.44 eV, against a bar of 0.40 and 0.38 for predicting no change", "work of separation": "an error in a change of 1.04 J/m², against a bar of 0.45 and 0.54 for predicting no change"}}, "known_limit": "Against measurements of liquid metals on crystals with a gap, this method's works of separation did worse than predicting no change. They are those of ideal, clean faces, and can be many times the measured ones, above all on diamond, SiC and nitrides. Where our DFT code holds a lanthanide's 4f shell in the core, it uses pslibrary's PAW files with an added f projector. That projector was set by agreement with VASP, so a repeat in VASP isn't wholly independent.", "warnings": ["The 4f electrons of Tm are held in the core, as for a trivalent atom, by pslibrary's PAW files with an added f projector that was set by agreement with VASP.", "Nothing tests how far the two crystals would react in time, or whether this interface could be grown. Other faces, endings or oxygen contents can give very different values."], "caution": "Some of these results are doubtful; see the notes after them.", "substrate": {"formula": "Tm2O2S", "space_group": "P-3m1", "lattice_lengths_A": [3.705, 3.705, 6.474], "face": "(0001)", "cells_in_the_ending": 1, "outer_planes_before_relaxing": "O, Tm at 0.6 Å, S at 2.4 Å", "on_the_relaxed_bare_face": "each element's outermost atom lies at a depth of 0.0 Å for O, 0.6 Å for Tm and 2.4 Å for S", "hse06_gap_eV": 4.13, "r2scan_rvv10_gap_without_spin_orbit_coupling_eV": 3.45, "spin_orbit_coupling_included": true, "bare_ionisation_energy_eV": 5.89, "bare_electron_affinity_eV": 1.76}, "film": {"formula": "Ca", "space_group": "Fm-3m", "lattice_lengths_A": [5.555, 5.555, 5.555], "face": "(111)", "cells_in_the_ending": 1, "outer_planes_before_relaxing": "Ca, Ca at 3.2 Å", "note": "The lattice lengths are the unstrained crystal's, and the bare levels the strained film's.", "bare_work_function_eV": 3.2}, "fit": "12 cells of Ca(111) on 13 of Tm₂O₂S(0001), with [1-21] along [7-5-20], in 154.6 Å² and 243 atoms; the film is strained by −1.8% and −1.8% in the plane and +0.4% along its normal", "values": {"electron_barrier_eV": 0.4, "hole_barrier_eV": 3.74, "work_of_separation_J_per_m2": 0.92, "shortest_distance_across_A": 2.3, "interface_dipole_eV": 1.05}, "standard_errors": {"electron_barrier_eV": 0.2, "hole_barrier_eV": 0.2, "interface_dipole_eV": 0.2}, "definitions": {"electron_barrier_eV": "The substrate's conduction edge less the Fermi level.", "hole_barrier_eV": "The Fermi level less the substrate's valence edge.", "work_of_separation_J_per_m2": "The energy to part the interface into two relaxed slabs, with the film still strained.", "shortest_distance_across_A": "The shortest distance between an atom of the substrate and one of the film.", "interface_dipole_eV": "How far joining raises the film's levels against the substrate's, from where a common vacuum level puts them.", "standard_errors": "Rough allowances for tied endings, a field in a slab, charge in r²SCAN's bands or a semimetal's gap on the k-mesh. They aren't statistical, and leave out the method's own error."}, "search": ["the learned potential PET-MAD, with D3's dispersion, relaxed 32 placings, and has a work of separation of 1.12 J/m² for this one", "Tm₂O₂S ends, before relaxing and in one cell of its face, in O, Tm at 0.6 Å, S at 2.4 Å", "the potential has no spin, and was given Y in place of Tm"], "other_endings": [], "bonding": "shortest distance across 2.30 Å (Ca–O, the film's atom first); contacts within 1.17 times their covalent radii and 0.7 Å of both atoms' shortest: Ca–O 7.8 per nm² at 2.30–2.33 Å", "structure": {"cell_A": [[-3.705, 12.836, 0.0], [-9.264, -9.627, 0.0], [0.0, 0.0, 44.8]], "symbols": "O Tm S Tm O O Tm S Tm O O Tm S Tm O O Tm S Tm O O Tm S Tm O O Tm S Tm O O Tm S Tm O O Tm S Tm O O Tm S Tm O O Tm S Tm O O Tm S Tm O O Tm S Tm O O Tm S Tm O O Tm S Tm O O Tm S Tm O O Tm S Tm O O Tm S Tm O O Tm S Tm O O Tm S Tm O O Tm S Tm O O Tm S Tm O O Tm S Tm O O Tm S Tm O O Tm S Tm O O Tm S Tm O O Tm S Tm O O Tm S Tm O O Tm S Tm O O Tm S Tm O O Tm S Tm O O Tm S Tm O O Tm S Tm O O Tm S Tm O O Tm S Tm O O Tm S Tm O O Tm S Tm O O Tm S Tm O O Tm S Tm O O Tm S Tm O Ca Ca Ca Ca Ca Ca Ca Ca Ca Ca Ca Ca Ca Ca Ca Ca Ca Ca Ca Ca Ca Ca Ca Ca Ca Ca Ca Ca Ca Ca Ca Ca Ca Ca Ca Ca Ca Ca Ca Ca Ca Ca Ca Ca Ca Ca Ca Ca", "substrate_atoms": 195, "positions_from_the_learned_potential_A": [[-7.41, -4.28, 7.29], [-5.56, -5.35, 7.92], [-7.41, -6.42, 9.81], [-7.41, -4.28, 11.7], [-5.56, -5.35, 12.32], [-7.41, -4.28, 14.0], [-5.56, -5.35, 14.56], [-7.41, -6.42, 16.4], [-7.41, -4.28, 18.23], [-5.56, -5.35, 18.8], [-7.41, -4.28, 20.58], [-5.56, -5.35, 21.1], [-7.41, -6.42, 23.07], [-7.42, -4.28, 24.88], [-5.56, -5.35, 25.62], [-9.26, -1.07, 7.29], [-7.41, -2.14, 7.92], [-9.26, -3.21, 9.81], [-9.27, -1.07, 11.7], [-7.41, -2.14, 12.32], [-9.26, -1.07, 14.0], [-7.41, -2.14, 14.56], [-9.26, -3.21, 16.4], [-9.26, -1.07, 18.23], [-7.41, -2.14, 18.8], [-9.27, -1.07, 20.57], [-7.41, -2.14, 21.09], [-9.27, -3.22, 23.05], [-9.28, -1.03, 24.79], [-7.47, -2.11, 25.62], [-11.12, 2.14, 7.29], [-9.27, 1.07, 7.92], [-11.12, 0.0, 9.81], [-11.12, 2.14, 11.7], [-9.26, 1.07, 12.32], [-11.12, 2.14, 14.0], [-9.26, 1.07, 14.56], [-11.12, 0.0, 16.4], [-11.12, 2.14, 18.23], [-9.26, 1.07, 18.8], [-11.12, 2.14, 20.57], [-9.26, 1.07, 21.08], [-11.14, -0.01, 23.01], [-11.07, 2.13, 24.79], [-9.26, 1.07, 25.43], [-5.56, -1.07, 7.29], [-3.71, -2.14, 7.92], [-5.56, -3.21, 9.81], [-5.56, -1.07, 11.7], [-3.71, -2.14, 12.32], [-5.56, -1.07, 14.0], [-3.71, -2.14, 14.56], [-5.56, -3.21, 16.4], [-5.56, -1.07, 18.23], [-3.71, -2.14, 18.8], [-5.55, -1.07, 20.57], [-3.71, -2.14, 21.1], [-5.57, -3.21, 23.07], [-5.57, -1.09, 24.87], [-3.71, -2.14, 25.62], [-7.41, 2.14, 7.29], [-5.56, 1.07, 7.92], [-7.41, 0.0, 9.81], [-7.41, 2.14, 11.7], [-5.56, 1.07, 12.32], [-7.41, 2.14, 14.0], [-5.56, 1.07, 14.56], [-7.41, 0.0, 16.4], [-7.41, 2.14, 18.23], [-5.56, 1.07, 18.8], [-7.41, 2.14, 20.57], [-5.56, 1.07, 21.09], [-7.4, -0.02, 23.01], [-7.44, 2.11, 24.79], [-5.62, 1.05, 25.62], [-9.26, 5.35, 7.29], [-7.41, 4.28, 7.92], [-9.26, 3.21, 9.81], [-9.27, 5.35, 11.7], [-7.41, 4.28, 12.32], [-9.26, 5.35, 14.0], [-7.41, 4.28, 14.56], [-9.26, 3.21, 16.4], [-9.26, 5.35, 18.23], [-7.41, 4.28, 18.8], [-9.26, 5.36, 20.57], [-7.41, 4.28, 21.09], [-9.26, 3.24, 23.01], [-9.25, 5.35, 24.86], [-7.41, 4.21, 25.62], [-3.71, 2.14, 7.29], [-1.85, 1.07, 7.92], [-3.71, 0.0, 9.81], [-3.71, 2.14, 11.7], [-1.85, 1.07, 12.32], [-3.71, 2.14, 14.0], [-1.85, 1.07, 14.56], [-3.71, 0.0, 16.4], [-3.71, 2.14, 18.23], [-1.85, 1.07, 18.8], [-3.7, 2.14, 20.58], [-1.85, 1.07, 21.11], [-3.71, 0.0, 23.07], [-3.72, 2.13, 24.89], [-1.85, 1.08, 25.63], [-5.56, 5.35, 7.29], [-3.71, 4.28, 7.92], [-5.56, 3.21, 9.81], [-5.56, 5.35, 11.7], [-3.71, 4.28, 12.32], [-5.56, 5.35, 14.0], [-3.71, 4.28, 14.56], [-5.56, 3.21, 16.4], [-5.56, 5.35, 18.23], [-3.71, 4.28, 18.8], [-5.55, 5.35, 20.58], [-3.7, 4.28, 21.1], [-5.55, 3.21, 23.05], [-5.56, 5.34, 24.89], [-3.7, 4.27, 25.63], [-7.41, 8.56, 7.29], [-5.56, 7.49, 7.92], [-7.41, 6.42, 9.81], [-7.41, 8.56, 11.7], [-5.56, 7.49, 12.32], [-7.41, 8.56, 14.0], [-5.56, 7.49, 14.56], [-7.41, 6.42, 16.4], [-7.41, 8.56, 18.23], [-5.56, 7.49, 18.8], [-7.41, 8.56, 20.58], [-5.56, 7.49, 21.1], [-7.4, 6.41, 23.06], [-7.41, 8.56, 24.87], [-5.56, 7.49, 25.62], [-9.26, -7.49, 7.29], [-11.12, 4.28, 7.92], [-0.0, 0.0, 9.81], [-9.27, -7.49, 11.7], [-11.12, 4.28, 12.32], [-9.26, -7.49, 14.0], [-11.12, 4.28, 14.56], [0.0, 0.0, 16.4], [-9.26, -7.49, 18.23], [-11.12, 4.28, 18.8], [-9.27, -7.49, 20.58], [-11.12, 4.29, 21.09], [-0.01, 0.01, 23.05], [-9.25, -7.49, 24.89], [-11.07, 4.23, 25.62], [-1.85, 5.35, 7.29], [-9.27, -5.35, 7.92], [-1.85, 3.21, 9.81], [-1.86, 5.35, 11.7], [-9.26, -5.35, 12.32], [-1.85, 5.35, 14.0], [-9.26, -5.35, 14.56], [-1.85, 3.21, 16.4], [-1.85, 5.35, 18.23], [-9.26, -5.35, 18.8], [-1.85, 5.35, 20.58], [-9.27, -5.35, 21.1], [-1.86, 3.21, 23.08], [-1.86, 5.36, 24.89], [-9.27, -5.35, 25.63], [-3.71, 8.56, 7.29], [-11.12, -2.14, 7.92], [-3.71, 6.42, 9.81], [-3.71, 8.56, 11.7], [-11.12, -2.14, 12.32], [-3.71, 8.56, 14.0], [-11.12, -2.14, 14.56], [-3.71, 6.42, 16.4], [-3.71, 8.56, 18.23], [-11.12, -2.14, 18.8], [-3.71, 8.56, 20.57], [-11.12, -2.14, 21.09], [-3.71, 6.42, 23.07], [-3.72, 8.57, 24.87], [-11.1, -2.08, 25.62], [-1.85, -1.07, 7.29], [-3.71, 10.7, 7.92], [-5.56, 9.63, 9.81], [-1.86, -1.07, 11.7], [-3.71, 10.7, 12.32], [-1.85, -1.07, 14.0], [-3.71, 10.7, 14.56], [-5.56, 9.63, 16.4], [-1.85, -1.07, 18.23], [-3.71, 10.7, 18.8], [-1.86, -1.07, 20.58], [-3.71, 10.7, 21.09], [-5.56, 9.64, 23.07], [-1.85, -1.06, 24.89], [-3.65, 10.73, 25.62], [-5.28, 8.02, 37.51], [-11.45, 1.6, 34.34], [-3.69, 9.5, 31.18], [-3.65, 10.8, 27.89], [-9.91, 3.21, 37.51], [-6.82, 6.41, 34.34], [-8.49, 4.86, 31.18], [-5.53, -5.37, 27.91], [-10.84, -0.54, 37.51], [-7.74, 2.67, 34.34], [-9.28, 1.07, 30.1], [-10.99, 4.28, 27.89], [-2.5, 5.35, 37.51], [-8.67, -1.07, 34.34], [-10.09, -2.71, 31.18], [-11.19, -2.03, 27.89], [-6.21, 4.28, 37.51], [-3.11, 7.48, 34.34], [-4.66, 5.88, 31.15], [-5.56, 7.52, 27.91], [-7.13, 0.53, 37.51], [-4.04, 3.74, 34.34], [-5.6, 2.27, 31.18], [-7.35, 4.18, 27.89], [-8.06, -3.21, 37.51], [-4.97, -0.0, 34.34], [-6.41, -1.5, 31.18], [-5.62, 0.95, 27.9], [-3.43, 1.6, 37.51], [-9.6, -4.82, 34.34], [-1.87, 3.21, 31.16], [-3.71, 4.25, 27.92], [-4.36, -2.14, 37.51], [-1.26, 1.06, 34.34], [-2.79, -0.53, 31.15], [-1.83, 1.08, 27.92], [-8.99, 6.95, 37.51], [-5.89, 10.16, 34.34], [-7.43, 8.56, 31.15], [-3.74, -2.15, 27.91], [-8.99, -6.96, 37.51], [-5.89, -3.75, 34.34], [-7.43, -5.33, 31.15], [-7.53, -2.15, 27.89], [-4.36, 11.76, 37.51], [-10.52, 5.34, 34.34], [-12.16, 3.66, 31.17], [-9.29, -5.33, 27.92]], "relaxed_positions_A": [[-7.41, -4.28, 7.29], [-5.56, -5.35, 7.92], [-7.41, -6.42, 9.81], [-7.41, -4.28, 11.7], [-5.56, -5.35, 12.32], [-7.41, -4.28, 14.0], [-5.56, -5.35, 14.56], [-7.41, -6.42, 16.4], [-7.41, -4.28, 18.23], [-5.56, -5.35, 18.8], [-7.41, -4.28, 20.47], [-5.56, -5.35, 21.04], [-7.41, -6.42, 22.89], [-7.42, -4.27, 24.73], [-5.56, -5.35, 25.32], [-9.26, -1.07, 7.29], [-7.41, -2.14, 7.92], [-9.26, -3.21, 9.81], [-9.27, -1.07, 11.7], [-7.41, -2.14, 12.32], [-9.26, -1.07, 14.0], [-7.41, -2.14, 14.56], [-9.26, -3.21, 16.4], [-9.26, -1.07, 18.23], [-7.41, -2.14, 18.8], [-9.26, -1.07, 20.47], [-7.41, -2.14, 21.03], [-9.27, -3.2, 22.88], [-9.27, -1.02, 24.63], [-7.47, -2.09, 25.35], [-11.12, 2.14, 7.29], [-9.27, 1.07, 7.92], [-11.12, 0.0, 9.81], [-11.12, 2.14, 11.7], [-9.26, 1.07, 12.32], [-11.12, 2.14, 14.0], [-9.26, 1.07, 14.56], [-11.12, 0.0, 16.4], [-11.12, 2.14, 18.23], [-9.26, 1.07, 18.8], [-11.12, 2.14, 20.47], [-9.26, 1.07, 21.02], [-11.14, -0.01, 22.84], [-11.07, 2.13, 24.63], [-9.26, 1.07, 25.15], [-5.56, -1.07, 7.29], [-3.71, -2.14, 7.92], [-5.56, -3.21, 9.81], [-5.56, -1.07, 11.7], [-3.71, -2.14, 12.32], [-5.56, -1.07, 14.0], [-3.71, -2.14, 14.56], [-5.56, -3.21, 16.4], [-5.56, -1.07, 18.23], [-3.71, -2.14, 18.8], [-5.55, -1.07, 20.47], [-3.71, -2.14, 21.04], [-5.57, -3.21, 22.89], [-5.57, -1.08, 24.71], [-3.71, -2.14, 25.32], [-7.41, 2.14, 7.29], [-5.56, 1.07, 7.92], [-7.41, 0.0, 9.81], [-7.41, 2.14, 11.7], [-5.56, 1.07, 12.32], [-7.41, 2.14, 14.0], [-5.56, 1.07, 14.56], [-7.41, 0.0, 16.4], [-7.41, 2.14, 18.23], [-5.56, 1.07, 18.8], [-7.41, 2.14, 20.47], [-5.55, 1.07, 21.03], [-7.4, -0.01, 22.84], [-7.45, 2.11, 24.63], [-5.63, 1.06, 25.36], [-9.26, 5.35, 7.29], [-7.41, 4.28, 7.92], [-9.26, 3.21, 9.81], [-9.27, 5.35, 11.7], [-7.41, 4.28, 12.32], [-9.26, 5.35, 14.0], [-7.41, 4.28, 14.56], [-9.26, 3.21, 16.4], [-9.26, 5.35, 18.23], [-7.41, 4.28, 18.8], [-9.26, 5.35, 20.47], [-7.41, 4.28, 21.03], [-9.26, 3.23, 22.84], [-9.24, 5.35, 24.71], [-7.42, 4.2, 25.35], [-3.71, 2.14, 7.29], [-1.85, 1.07, 7.92], [-3.71, 0.0, 9.81], [-3.71, 2.14, 11.7], [-1.85, 1.07, 12.32], [-3.71, 2.14, 14.0], [-1.85, 1.07, 14.56], [-3.71, 0.0, 16.4], [-3.71, 2.14, 18.23], [-1.85, 1.07, 18.8], [-3.7, 2.14, 20.47], [-1.85, 1.07, 21.04], [-3.71, 0.0, 22.89], [-3.72, 2.13, 24.73], [-1.84, 1.08, 25.34], [-5.56, 5.35, 7.29], [-3.71, 4.28, 7.92], [-5.56, 3.21, 9.81], [-5.56, 5.35, 11.7], [-3.71, 4.28, 12.32], [-5.56, 5.35, 14.0], [-3.71, 4.28, 14.56], [-5.56, 3.21, 16.4], [-5.56, 5.35, 18.23], [-3.71, 4.28, 18.8], [-5.55, 5.35, 20.47], [-3.7, 4.28, 21.04], [-5.56, 3.2, 22.88], [-5.56, 5.34, 24.73], [-3.7, 4.27, 25.34], [-7.41, 8.56, 7.29], [-5.56, 7.49, 7.92], [-7.41, 6.42, 9.81], [-7.41, 8.56, 11.7], [-5.56, 7.49, 12.32], [-7.41, 8.56, 14.0], [-5.56, 7.49, 14.56], [-7.41, 6.42, 16.4], [-7.41, 8.56, 18.23], [-5.56, 7.49, 18.8], [-7.41, 8.56, 20.48], [-5.56, 7.49, 21.04], [-7.4, 6.41, 22.89], [-7.41, 8.56, 24.71], [-5.56, 7.49, 25.32], [-9.26, -7.49, 7.29], [-11.12, 4.28, 7.92], [-0.0, 0.0, 9.81], [-9.27, -7.49, 11.7], [-11.12, 4.28, 12.32], [-9.26, -7.49, 14.0], [-11.12, 4.28, 14.56], [0.0, 0.0, 16.4], [-9.26, -7.49, 18.23], [-11.12, 4.28, 18.8], [-9.27, -7.49, 20.47], [-11.12, 4.28, 21.03], [0.01, 0.0, 22.88], [-9.25, -7.5, 24.73], [-11.07, 4.23, 25.36], [-1.85, 5.35, 7.29], [-9.27, -5.35, 7.92], [-1.85, 3.21, 9.81], [-1.86, 5.35, 11.7], [-9.26, -5.35, 12.32], [-1.85, 5.35, 14.0], [-9.26, -5.35, 14.56], [-1.85, 3.21, 16.4], [-1.85, 5.35, 18.23], [-9.26, -5.35, 18.8], [-1.85, 5.35, 20.47], [-9.27, -5.35, 21.04], [-1.85, 3.21, 22.89], [-1.85, 5.37, 24.73], [-9.28, -5.35, 25.34], [-3.71, 8.56, 7.29], [-11.12, -2.14, 7.92], [-3.71, 6.42, 9.81], [-3.71, 8.56, 11.7], [-11.12, -2.14, 12.32], [-3.71, 8.56, 14.0], [-11.12, -2.14, 14.56], [-3.71, 6.42, 16.4], [-3.71, 8.56, 18.23], [-11.12, -2.14, 18.8], [-3.71, 8.56, 20.47], [-11.12, -2.14, 21.03], [-3.7, 6.42, 22.89], [-3.71, 8.57, 24.71], [-11.09, -2.07, 25.36], [-1.85, -1.07, 7.29], [-3.71, 10.7, 7.92], [-5.56, 9.63, 9.81], [-1.86, -1.07, 11.7], [-3.71, 10.7, 12.32], [-1.85, -1.07, 14.0], [-3.71, 10.7, 14.56], [-5.56, 9.63, 16.4], [-1.85, -1.07, 18.23], [-3.71, 10.7, 18.8], [-1.86, -1.07, 20.47], [-3.71, 10.7, 21.03], [-5.55, 9.64, 22.89], [-1.84, -1.06, 24.73], [-3.64, 10.72, 25.35], [-5.28, 8.03, 37.38], [-11.45, 1.61, 34.21], [-3.69, 9.52, 31.04], [-3.68, 10.77, 27.64], [-9.91, 3.22, 37.38], [-6.81, 6.42, 34.21], [-8.47, 4.84, 31.04], [-5.53, -5.36, 27.64], [-10.84, -0.53, 37.38], [-7.74, 2.68, 34.21], [-9.28, 1.07, 29.83], [-11.0, 4.3, 27.65], [-2.5, 5.36, 37.38], [-8.67, -1.06, 34.21], [-10.09, -2.7, 31.03], [-11.2, -2.05, 27.65], [-6.2, 4.29, 37.38], [-3.11, 7.49, 34.21], [-4.65, 5.89, 31.0], [-5.56, 7.51, 27.64], [-7.13, 0.54, 37.38], [-4.04, 3.75, 34.21], [-5.61, 2.26, 31.03], [-7.35, 4.22, 27.65], [-8.06, -3.2, 37.38], [-4.96, 0.0, 34.21], [-6.43, -1.52, 31.04], [-5.59, 0.96, 27.65], [-3.43, 1.61, 37.38], [-9.59, -4.81, 34.21], [-1.87, 3.21, 31.01], [-3.72, 4.25, 27.66], [-4.35, -2.13, 37.38], [-1.26, 1.07, 34.21], [-2.81, -0.53, 31.0], [-1.82, 1.07, 27.66], [-8.98, 6.96, 37.38], [-5.89, 10.17, 34.21], [-7.43, 8.56, 30.99], [-3.73, -2.16, 27.64], [-8.98, -6.95, 37.38], [-5.89, -3.74, 34.21], [-7.42, -5.34, 31.0], [-7.49, -2.16, 27.65], [-4.35, 11.77, 37.38], [-10.52, 5.35, 34.21], [-12.15, 3.67, 31.03], [-9.28, -5.33, 27.66]], "largest_force_eV_per_A": 0.03}, "notes_on_the_results": {"warnings": ["Alone, the slab of Tm₂O₂S carries a field, by which its bare levels were moved 0.16 eV.", "The Fermi level has reached r²SCAN's own conduction band, whose carriers hold it back, so the barriers are less sure. The edges are read just behind the relaxed atoms.", "The joined cell has rearranged, moving an atom of Ca in Ca by 1.7 Å, and another search could end elsewhere."]}, "run_times": ["structure search with the learned potential PET-MAD and D3 (243 atoms): 347 s on 16 vCPUs (AMD EPYC).", "r²SCAN+rVV10 potentials and edges of a bulk crystal in our DFT code (5 atoms): 8 s on 16 vCPUs (Intel Xeon).", "HSE06 band edges of a bulk crystal in our DFT code (5 atoms): 21 s on 16 vCPUs (AMD EPYC).", "r²SCAN+rVV10 relaxation of a slab in our DFT code, 2 runs (195 to 243 atoms): 431 to 1,702 s each on 16 vCPUs (AMD EPYC).", "r²SCAN+rVV10 single point of a slab in our DFT code, 2 runs (195 to 243 atoms): 162 to 1,154 s each on 60 vCPUs (Intel Xeon).", "r²SCAN+rVV10 relaxation of a slab in our DFT code (48 atoms): 113 s on 16 vCPUs (AMD EPYC).", "r²SCAN+rVV10 single point of a slab in our DFT code (48 atoms): 160 s on 16 vCPUs (AMD EPYC)."]}